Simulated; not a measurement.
{"formula": "KAg2Sb2", "space_group": "C2/m", "property": "orbital make-up of the electronic states", "method": {"name": "r²SCAN+rVV10, with Löwdin's projections of the states", "program": "our DFT code", "known_error": "In our tests on 61 crystals, our DFT code and VASP agreed within 0.05 eV on a centre and 1 point on a share nine times in ten, but another choice of orbitals often changes a share by 10 to 60% of itself, and typically moves a centre by 0.1 eV, or by 0.3 for an early metal's d and 0.7 for a metal's p."}, "notes": ["Our DFT code projects the states on free atoms' orbitals, made orthogonal by Löwdin's method, and our own script averages over energy, so counts and shares are approximate.", "A shell's centre is the mean energy of the middle 80% of its filled states, over all its element's atoms, and its marks are the means around their 10% and 90% points. Its count includes its share of the bonds, so a formally empty shell has one too.", "Energies are from the Fermi level, and states are counted down to −12 eV, or −17 for K 3p, Sb 5s and Sb 5p. A shell may have gaps between its marks, so its centre is a mean and needn't be a level. Weight in a distant band can pull a mark far out, and the centre too.", "Densities of states are of both spins, and are converged to about 5%, except beside narrow peaks and in dips. Those at the Fermi level are averaged over about 0.1 eV, so beside a steep edge they take in its tail.", "The empty d shell of K isn't projected on, though those of Ca, Sr and Ba are. So the other atoms' figures take in part of that weight, and can read up to about a fifth higher than they would beside one of those three.", "The rest of the states lies in shells that aren't named, such as most elements' outer s, or in no orbital, as between the atoms. Most metals' empty p shells aren't projected on, so their neighbours' counts and shares take in part of that weight.", "These states are calculated without spin–orbit coupling, which would split Sb 5p."], "caution": "The crystal's structure or ground state is in some doubt; see the notes after the results.", "values": {"filled_shells": {"K 3p": {"electrons_per_atom": 6.0, "centre_eV": -14.44, "lower_mark_eV": -14.5, "upper_mark_eV": -14.4}, "Ag 4d": {"electrons_per_atom": 9.8, "centre_eV": -4.78, "lower_mark_eV": -5.5, "upper_mark_eV": -3.7}, "Sb 5s": {"electrons_per_atom": 1.7, "centre_eV": -9.34, "lower_mark_eV": -10.7, "upper_mark_eV": -4.1}, "Sb 5p": {"electrons_per_atom": 3.9, "centre_eV": -2.62, "lower_mark_eV": -5.7, "upper_mark_eV": -0.6}}, "states_at_the_fermi_level_per_eV_per_atom": 0.29, "mean_states_per_eV_per_atom_in_ranges_from_the_fermi_level": {"−1.5 to 0 eV": 0.46, "−0.3 to 0 eV": 0.32, "0 to 0.3 eV": 0.27, "0 to 1.5 eV": 0.19}, "shares_at_the_fermi_level_percent": {"Sb 5p": 76, "Ag 4d": 11, "Sb 5s": 3, "the rest": 11}, "states_at_the_fermi_level_per_eV_per_atom_of_its_element": {"Ag 4d": 0.079, "Sb 5s": 0.019, "Sb 5p": 0.54}}, "structure": {"cell": {"a": 12.27, "b": 4.725, "c": 4.864, "beta": 110.97}, "sites": [["K", "2a", 0, 0, 0], ["Ag", "4i", 0.2486, 0, 0.8114], ["Sb", "4i", 0.3768, 0, 0.4192]], "relaxed_in": "r²SCAN+rVV10", "starting_structure": "a guess, made by putting other elements into another crystal's structure, and relaxing or resizing it with learned potentials"}, "ground_state": {"method": "r²SCAN+rVV10", "program": "our DFT code", "energy_above_hull_meV_per_atom": 0, "magnetic_order": "none"}, "notes_on_the_results": {"notes": ["Within 1.5 eV of the Fermi level the density of states, per eV and atom and averaged over about 0.1 eV, is highest (0.58) at −1.45 eV. Within 1.5 eV of the Fermi level it is lowest (0.11) at +0.85 eV.", "The remaining notes are on the crystal's structure and ground state.", "Learned potentials relaxed some other structures of this formula and put them higher, and DFT didn't calculate them, so one may still be lower."]}, "run_times": {"this_property": ["Our DFT code, r²SCAN+rVV10 single point with density of states (5 atoms, 8×8×8 k-mesh, 15×15×15 k-mesh for the density of states): 45 s on 16 vCPUs (Intel Xeon)."]}}